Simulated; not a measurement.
{"material": "amorphous Si₆₈Sc₁₄Mg₁₀Al₈ oxynitride with 23% N", "family": "silicate, aluminate and oxynitride glasses", "design": {"Al": 8, "Mg": 10, "Sr": 0, "La": 0, "Y": 0, "Sc": 14, "Ta": 0, "Ti": 0, "nitrogen": 23}, "nominal_atomic_percent": {"Si": 26.1, "Sc": 5.37, "Mg": 3.84, "Al": 3.07, "O": 47.45, "N": 14.17}, "method": "One small cell of this glass, which a learned potential quenched from the melt. r²SCAN in the DFT code relaxed the atoms without spin, in a cell whose volume the potential had set, and HSE06 was run on the result. A gap lies between a cell's highest filled and lowest empty levels at Γ, so tail and defect states count. The formation energy is from the elements' crystals and O₂ and N₂ molecules, with no correction. The quench is many orders of magnitude faster than any real melt's, and the glass has no hydrogen or pores, so a deposited film may be denser or lighter. This composition may crystallise, unmix or lose nitrogen when it is really melted.", "check_against_measurements": "None of these values has been checked against measurements.", "atoms_in_the_cell": {"Al": 3, "Mg": 3, "N": 11, "O": 39, "Sc": 4, "Si": 21}, "shows_crystalline_order": false, "formation_energy_ev_per_atom": -2.545, "r2scan_gap_ev": 3.214, "hse06_gap_ev": 4.417, "relaxation": {"converged": true, "steps": 11, "energy_change_ev": -0.121, "largest_force_left_ev_per_angstrom": 0.022}, "structure_from_the_learned_potential": {"cubic_cell_side_angstrom": 10.095, "positions_angstrom": {"Al": [[1.566, 0.926, 6.698], [2.558, 4.452, 1.357], [6.54, 8.793, 3.204]], "Mg": [[7.419, 4.378, 6.141], [3.459, 2.61, 9.151], [3.963, 7.979, 6.595]], "N": [[9.446, 5.202, 0.26], [1.435, 0.704, 0.907], [4.718, 7.232, 0.635], [1.569, 3.435, 9.937], [8.948, 1.377, 1.942], [0.832, 5.411, 7.913], [6.321, 5.25, 1.358], [3.851, 6.301, 5.338], [6.952, 0.064, 6.887], [7.44, 3.152, 0.277], [3.613, 5.494, 2.478]], "O": [[0.614, 7.808, 4.301], [5.873, 2.535, 2.421], [5.946, 10.075, 4.247], [5.595, 7.197, 3.349], [5.645, 2.204, 5.837], [5.971, 7.555, 6.041], [9.383, 4.629, 5.839], [5.146, 1.648, 8.369], [2.219, 5.869, 0.092], [0.008, 2.929, 4.022], [2.614, 8.58, 0.091], [7.838, 1.801, 4.597], [2.941, 9.353, 2.743], [2.037, 1.233, 8.436], [9.958, 8.847, 2.006], [8.076, 5.782, 7.604], [7.122, 7.36, 9.307], [6.402, 5.162, 4.808], [5.465, 9.187, 8.956], [3.851, 3.651, 7.459], [6.482, 3.858, 7.737], [3.655, 6.875, 8.254], [1.033, 4.776, 2.371], [9.158, 6.388, 2.762], [6.586, 8.883, 1.465], [3.812, 3.165, 0.979], [2.775, 0.355, 5.441], [2.007, 7.633, 6.435], [0.916, 2.492, 6.406], [3.434, 1.769, 3.278], [7.363, 0.605, 9.605], [9.457, 7.381, 6.503], [9.603, 1.688, 9.393], [8.295, 3.868, 2.664], [4.191, 0.672, 0.995], [0.959, 0.593, 3.535], [0.387, 9.755, 6.434], [8.124, 8.495, 3.912], [1.741, 4.68, 5.188]], "Sc": [[2.369, 6.11, 3.915], [7.399, 5.094, 9.498], [2.798, 5.428, 6.918], [7.417, 7.991, 7.306]], "Si": [[4.384, 2.014, 1.974], [6.281, 0.422, 8.408], [0.658, 8.277, 5.925], [0.545, 3.612, 5.362], [0.824, 4.928, 9.519], [6.036, 8.206, 0.111], [2.573, 0.48, 3.836], [3.295, 7.132, 9.805], [9.578, 5.076, 1.931], [8.28, 1.727, 0.269], [2.837, 9.809, 1.131], [9.429, 7.904, 3.226], [5.049, 6.18, 1.97], [6.619, 0.906, 5.395], [6.796, 3.71, 1.704], [0.24, 0.346, 2.078], [5.46, 6.425, 4.907], [1.081, 1.796, 9.69], [5.289, 2.908, 7.262], [8.759, 2.355, 3.366], [9.585, 5.799, 7.037]]}}, "structure_relaxed_by_dft": {"cubic_cell_side_angstrom": 10.095, "positions_angstrom": {"Al": [[1.538, 0.914, 6.705], [2.527, 4.492, 1.412], [6.518, 8.794, 3.199]], "Mg": [[7.448, 4.337, 6.134], [3.491, 2.573, 9.212], [3.992, 7.867, 6.603]], "N": [[9.445, 5.163, 0.236], [1.417, 0.75, 0.919], [4.696, 7.227, 0.633], [1.605, 3.455, 9.938], [8.933, 1.382, 1.931], [0.864, 5.398, 7.905], [6.295, 5.262, 1.388], [3.985, 6.134, 5.404], [6.963, 0.067, 6.878], [7.36, 3.132, 0.277], [3.576, 5.545, 2.519]], "O": [[0.556, 7.821, 4.232], [5.842, 2.551, 2.468], [5.945, 10.088, 4.249], [5.567, 7.202, 3.371], [5.684, 2.228, 5.854], [6.016, 7.521, 6.06], [9.398, 4.604, 5.854], [5.204, 1.653, 8.391], [2.185, 5.901, 0.135], [0.017, 2.939, 3.996], [2.617, 8.628, 0.083], [7.857, 1.804, 4.599], [2.921, 9.405, 2.741], [2.019, 1.245, 8.445], [9.925, 8.86, 1.958], [8.103, 5.782, 7.612], [7.091, 7.321, 9.296], [6.583, 5.194, 4.75], [5.495, 9.188, 8.957], [3.87, 3.603, 7.516], [6.488, 3.891, 7.739], [3.577, 6.88, 8.264], [0.992, 4.776, 2.383], [9.078, 6.404, 2.68], [6.581, 8.862, 1.455], [3.822, 3.243, 1.018], [2.746, 0.401, 5.43], [2.071, 7.567, 6.167], [0.862, 2.465, 6.402], [3.365, 1.819, 3.267], [7.412, 0.582, 9.609], [9.503, 7.344, 6.487], [9.589, 1.781, 9.393], [8.268, 3.856, 2.654], [4.157, 0.74, 0.987], [0.905, 0.585, 3.547], [0.417, 9.69, 6.444], [8.103, 8.513, 3.878], [1.765, 4.646, 5.216]], "Sc": [[2.44, 6.163, 4.043], [7.406, 5.09, 9.501], [2.848, 5.317, 6.937], [7.448, 7.947, 7.31]], "Si": [[4.35, 2.072, 1.996], [6.323, 0.418, 8.415], [0.666, 8.238, 5.853], [0.547, 3.601, 5.359], [0.837, 4.935, 9.512], [6.024, 8.184, 0.106], [2.525, 0.524, 3.835], [3.257, 7.15, 9.824], [9.562, 5.076, 1.912], [8.273, 1.748, 0.27], [2.82, 9.851, 1.132], [9.385, 7.907, 3.164], [5.022, 6.195, 1.987], [6.627, 0.916, 5.396], [6.758, 3.716, 1.715], [0.215, 0.349, 2.072], [5.558, 6.372, 4.908], [1.072, 1.837, 9.689], [5.32, 2.904, 7.288], [8.755, 2.365, 3.353], [9.611, 5.774, 7.046]]}}, "run_times": ["a learned potential's quench at 7 K/ps in LAMMPS, 4 melts to a run, 4 runs (399 to 401 atoms): 3,622 to 3,693 s each on 4 vCPUs (AMD EPYC, Intel Xeon).", "a learned potential's quench of 6 small cells in LAMMPS (78 atoms): 374 s on 4 vCPUs (AMD EPYC).", "r²SCAN relaxation, 6 runs (78 to 81 atoms): 25 to 59 s each on 16 vCPUs (Intel Xeon).", "r²SCAN single point, 6 runs (78 to 81 atoms): 7 to 13 s each on 16 vCPUs (Intel Xeon).", "HSE06 single point, 6 runs (78 to 81 atoms): 17 to 40 s each on 16 vCPUs (Intel Xeon)."]}